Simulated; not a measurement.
{"material": "F-43m CdS(110) on P6₃mc InN(11-20)", "family": "junctions of semiconductors and insulators", "design": {"substrate": "InN", "film": "CdS F-43m", "fit": 1}, "method": "One abrupt interface between two stoichiometric slabs in vacuum, at 0 K, with the film strained to the substrate. Indices are on the axes of each space group's standard setting. Each crystal was relaxed beforehand in r²SCAN+rVV10 in VASP. The learned potential PET-MAD ranked its faces and endings, and with D3 chose the arrangement, and but for magnetic metals and some other magnets set the film's thinning and inner displacements and each slab's far face, which DFT holds as they are. r²SCAN+rVV10 in our DFT code (PAW, 480 eV, dipole correction) relaxed up to 6 Å on each side of the interface, and the same atoms of each slab alone, for up to three pairs of endings. The values are those of the pair with the highest work of separation less the cost of its two cuts, which is the potential's less what the bare slabs gain in DFT. Band edges are those of the unstrained bulk crystals in HSE06, plus any spin–orbit shift from r²SCAN in VASP, lined up by the atoms' potentials in each slab's middle, and followed to the interface along any field there.", "check_against_measurements": {"summary": "The valence offsets were compared with published measurements on 103 pairs, whatever face was measured, and the conduction offsets on 40, many of them derived from measured gaps. They were 0.91 and 0.93 eV off (root mean square). Half of the valence offsets were within 0.38 eV, but 19 missed by over 1 eV, and the worst by 3.9 eV. Sorted afterwards, those with a face that is said to be made neutral by a partly filled plane, or with a warning of a field, did no better than predicting no change, and those with a gap of over 6 eV were about 1.2 eV off. The work and the dipole are unchecked. About a fifth of the library was added after this comparison: most of its magnets, ordered alloys and semimetals, every crystal of over 24 atoms, and those with Pr, Nd or a noble gas.", "properties": {"valence offset": {"bar": "missed, with a mean error in a change of 0.92 eV, against a bar of 0.35 and 1.76 for predicting no change", "least_change_taken_as_resolved": "0.95 eV"}, "conduction offset": {"bar": "missed, with a mean error in a change of 0.70 eV, against a bar of 0.35 and 1.42 for predicting no change", "least_change_taken_as_resolved": "0.95 eV"}}}, "known_limit": "Our DFT code often warns that a k-mesh, which is shifted off Γ, lacks the crystal's symmetry. For 107 bulk crystals with that warning, the HSE06 gaps were within 0.1 eV of VASP's. Its effect on the slabs is untested.", "warnings": ["Nothing tests how far the two crystals would react in time, or whether this interface could be grown. Other faces, endings or oxygen contents can give very different values."], "caution": "Some of these results are doubtful; see the notes after them.", "substrate": {"formula": "InN", "space_group": "P6_3mc", "lattice_lengths_A": [3.54, 3.54, 5.723], "face": "(11-20)", "cells_in_the_ending": 1, "outer_planes_before_relaxing": "In₂N₂, In₂N₂ at 1.8 Å", "on_the_relaxed_bare_face": "each element's outermost atom lies at a depth of 0.0 Å for N and 0.2 Å for In", "hse06_gap_eV": 0.68, "r2scan_rvv10_gap_without_spin_orbit_coupling_eV": 0.04, "spin_orbit_coupling_included": true, "bare_ionisation_energy_eV": 5.96, "bare_electron_affinity_eV": 5.27}, "film": {"formula": "CdS", "space_group": "F-43m", "lattice_lengths_A": [5.862, 5.862, 5.862], "face": "(110)", "cells_in_the_ending": 1, "outer_planes_before_relaxing": "CdS, CdS at 2.1 Å", "on_the_relaxed_bare_face": "each element's outermost atom lies at a depth of 0.0 Å for S and 0.7 Å for Cd", "note": "The lattice lengths are the unstrained crystal's, and the bare levels the strained film's.", "hse06_gap_eV": 2.11, "r2scan_rvv10_gap_without_spin_orbit_coupling_eV": 1.5, "spin_orbit_coupling_included": true, "bare_ionisation_energy_eV": 6.66, "bare_electron_affinity_eV": 4.55}, "fit": "3 cells of CdS(110) on 2 of InN(11-20), with [001] along [0001], in 70.2 Å² and 170 atoms; the film is strained by −1.4% and −2.4% in the plane and +2.2% along its normal", "values": {"valence_offset_eV": -0.25, "conduction_offset_eV": 1.18, "work_of_separation_J_per_m2": 0.9, "shortest_distance_across_A": 2.2, "interface_dipole_eV": 0.46, "alignment": "straddling (type I), with the lower conduction edge in InN and the higher valence edge in InN"}, "standard_errors": {}, "definitions": {"valence_offset_eV": "The film's valence edge less the substrate's.", "conduction_offset_eV": "The film's conduction edge less the substrate's.", "work_of_separation_J_per_m2": "The energy to part the interface into two relaxed slabs, with the film still strained.", "shortest_distance_across_A": "The shortest distance between an atom of the substrate and one of the film.", "interface_dipole_eV": "How far joining raises the film's levels against the substrate's, from where a common vacuum level puts them."}, "search": ["the learned potential PET-MAD, with D3's dispersion, relaxed 32 placings, and has a work of separation of 0.85 J/m² for this one", "InN ends, before relaxing and in one cell of its face, in In₂N₂, In₂N₂ at 1.8 Å", "CdS ends, before relaxing and in one cell of its face, in CdS, CdS at 2.1 Å"], "other_endings": [], "bonding": "shortest distance across 2.20 Å (Cd–N, the film's atom first); contacts within 1.17 times their covalent radii and 0.7 Å of both atoms' shortest: Cd–N 4.3 per nm² at 2.20–2.25 Å, S–In 4.3 per nm² at 2.55–2.64 Å", "structure": {"cell_A": [[5.723, 0.0, 0.0], [0.0, 12.264, 0.0], [0.0, 0.0, 60.48]], "symbols": "In In N N In In N N In In N N In In N N In In N N In In N N In In N N In In N N In In N N In In N N In In N N In In N N In In N N In In N N In In N N In In N N In In N N In In N N In In N N In In N N In In N N In In N N In In N N In In N N In In N N In In N N Cd S Cd S Cd S Cd S Cd S Cd S Cd S Cd S Cd S Cd S Cd S Cd S Cd S Cd S Cd S Cd S Cd S Cd S Cd S Cd S Cd S Cd S Cd S Cd S Cd S Cd S Cd S Cd S Cd S Cd S Cd S Cd S Cd S", "substrate_atoms": 104, "positions_from_the_learned_potential_A": [[5.6, 3.88, 8.17], [2.74, 2.25, 8.17], [3.57, 4.13, 7.92], [0.71, 2.0, 7.92], [0.01, 0.99, 9.67], [2.87, 5.14, 9.68], [3.57, 1.03, 9.72], [0.71, 5.1, 9.72], [0.0, 4.08, 11.51], [2.87, 2.05, 11.51], [3.56, 4.1, 11.48], [0.7, 2.03, 11.48], [0.01, 1.02, 13.26], [2.87, 5.11, 13.26], [3.57, 1.02, 13.26], [0.7, 5.11, 13.26], [0.01, 4.09, 15.03], [2.87, 2.04, 15.03], [3.57, 4.09, 15.03], [0.7, 2.04, 15.03], [0.01, 1.02, 16.8], [2.87, 5.11, 16.8], [3.57, 1.02, 16.8], [0.7, 5.11, 16.8], [0.01, 4.09, 18.57], [2.87, 2.04, 18.57], [3.57, 4.09, 18.57], [0.7, 2.04, 18.57], [0.01, 1.02, 20.34], [2.87, 5.11, 20.34], [3.57, 1.02, 20.34], [0.7, 5.11, 20.34], [0.01, 4.09, 22.11], [2.87, 2.04, 22.11], [3.57, 4.09, 22.11], [0.7, 2.04, 22.11], [0.01, 1.02, 23.88], [2.87, 5.11, 23.88], [3.57, 1.02, 23.88], [0.7, 5.11, 23.88], [0.02, 4.1, 25.64], [2.87, 2.05, 25.6], [3.57, 4.09, 25.68], [0.71, 2.06, 25.62], [0.03, 1.0, 27.36], [2.89, 5.19, 27.41], [3.59, 1.04, 27.42], [0.73, 5.16, 27.4], [0.07, 4.13, 29.13], [2.84, 2.32, 28.9], [3.67, 4.23, 29.24], [0.76, 2.11, 28.99], [5.6, 10.01, 8.17], [2.74, 8.38, 8.17], [3.57, 10.26, 7.92], [0.71, 8.13, 7.92], [0.01, 7.13, 9.67], [2.87, 11.27, 9.68], [3.57, 7.16, 9.72], [0.71, 11.23, 9.72], [0.0, 10.21, 11.51], [2.87, 8.19, 11.51], [3.56, 10.23, 11.48], [0.7, 8.16, 11.48], [0.01, 7.15, 13.26], [2.87, 11.24, 13.26], [3.57, 7.15, 13.26], [0.7, 11.24, 13.26], [0.01, 10.22, 15.03], [2.87, 8.18, 15.03], [3.57, 10.22, 15.03], [0.7, 8.18, 15.03], [0.01, 7.15, 16.8], [2.87, 11.24, 16.8], [3.57, 7.15, 16.8], [0.7, 11.24, 16.8], [0.01, 10.22, 18.57], [2.87, 8.18, 18.57], [3.57, 10.22, 18.57], [0.7, 8.18, 18.57], [0.01, 7.15, 20.34], [2.87, 11.24, 20.34], [3.57, 7.15, 20.34], [0.7, 11.24, 20.34], [0.01, 10.22, 22.11], [2.87, 8.18, 22.11], [3.57, 10.22, 22.11], [0.7, 8.18, 22.11], [0.01, 7.15, 23.88], [2.87, 11.24, 23.88], [3.57, 7.15, 23.88], [0.7, 11.24, 23.88], [0.0, 10.22, 25.64], [2.86, 8.22, 25.62], [3.55, 10.26, 25.69], [0.7, 8.19, 25.6], [5.7, 7.21, 27.4], [2.87, 11.25, 27.52], [3.54, 7.2, 27.41], [0.71, 11.26, 27.41], [5.7, 10.17, 29.13], [2.69, 8.23, 29.1], [3.59, 10.2, 29.24], [0.61, 8.22, 29.08], [2.7, 9.69, 51.89], [1.53, 11.74, 52.56], [0.26, 11.73, 50.4], [4.51, 9.69, 50.21], [3.09, 9.68, 48.12], [1.61, 11.72, 48.2], [0.28, 11.71, 46.06], [4.52, 9.67, 46.05], [3.14, 9.67, 43.94], [1.66, 11.71, 43.94], [0.28, 11.71, 41.82], [4.52, 9.67, 41.82], [3.14, 9.67, 39.7], [1.66, 11.71, 39.7], [0.28, 11.71, 37.58], [4.52, 9.67, 37.58], [3.11, 9.53, 35.49], [1.76, 11.71, 35.53], [0.14, 11.73, 33.66], [4.58, 9.62, 33.45], [3.27, 10.25, 31.44], [1.02, 11.38, 31.22], [2.7, 1.52, 51.89], [1.53, 3.56, 52.56], [0.26, 3.56, 50.4], [4.51, 1.51, 50.21], [3.09, 1.5, 48.12], [1.61, 3.55, 48.2], [0.28, 3.53, 46.06], [4.52, 1.49, 46.05], [3.14, 1.49, 43.94], [1.66, 3.53, 43.94], [0.28, 3.53, 41.82], [4.52, 1.49, 41.82], [3.14, 1.49, 39.7], [1.66, 3.53, 39.7], [0.28, 3.53, 37.58], [4.52, 1.49, 37.58], [3.21, 1.49, 35.41], [1.76, 3.54, 35.55], [0.03, 3.55, 33.8], [4.41, 1.49, 33.14], [0.53, 1.54, 31.12], [1.08, 4.03, 31.47], [2.7, 5.6, 51.89], [1.53, 7.65, 52.56], [0.26, 7.64, 50.4], [4.51, 5.6, 50.21], [3.09, 5.59, 48.12], [1.61, 7.63, 48.2], [0.28, 7.62, 46.06], [4.52, 5.58, 46.05], [3.14, 5.58, 43.94], [1.66, 7.62, 43.94], [0.28, 7.62, 41.82], [4.52, 5.58, 41.82], [3.14, 5.58, 39.7], [1.66, 7.62, 39.7], [0.28, 7.62, 37.58], [4.52, 5.58, 37.58], [3.07, 5.75, 35.5], [1.48, 7.65, 35.38], [0.39, 7.58, 32.93], [4.51, 5.65, 33.45], [3.32, 5.21, 31.24], [2.52, 7.62, 31.57]], "relaxed_positions_A": [[5.6, 3.88, 8.17], [2.74, 2.25, 8.17], [3.57, 4.13, 7.92], [0.71, 2.0, 7.92], [0.01, 0.99, 9.67], [2.87, 5.14, 9.68], [3.57, 1.03, 9.72], [0.71, 5.1, 9.72], [0.0, 4.08, 11.51], [2.87, 2.05, 11.51], [3.56, 4.1, 11.48], [0.7, 2.03, 11.48], [0.01, 1.02, 13.26], [2.87, 5.11, 13.26], [3.57, 1.02, 13.26], [0.7, 5.11, 13.26], [0.01, 4.09, 15.03], [2.87, 2.04, 15.03], [3.57, 4.09, 15.03], [0.7, 2.04, 15.03], [0.01, 1.02, 16.8], [2.87, 5.11, 16.8], [3.57, 1.02, 16.8], [0.7, 5.11, 16.8], [0.01, 4.09, 18.57], [2.87, 2.04, 18.57], [3.57, 4.09, 18.57], [0.7, 2.04, 18.57], [0.01, 1.02, 20.34], [2.87, 5.11, 20.34], [3.57, 1.02, 20.34], [0.7, 5.11, 20.34], [0.01, 4.09, 22.11], [2.87, 2.04, 22.11], [3.57, 4.09, 22.11], [0.7, 2.04, 22.11], [0.01, 1.02, 23.88], [2.87, 5.11, 23.88], [3.57, 1.02, 23.88], [0.7, 5.11, 23.88], [0.02, 4.1, 25.65], [2.87, 2.05, 25.61], [3.57, 4.09, 25.67], [0.71, 2.06, 25.61], [0.03, 1.0, 27.36], [2.9, 5.19, 27.42], [3.59, 1.04, 27.42], [0.74, 5.17, 27.4], [0.08, 4.14, 29.13], [2.85, 2.31, 28.93], [3.68, 4.22, 29.24], [0.76, 2.11, 28.99], [5.6, 10.01, 8.17], [2.74, 8.38, 8.17], [3.57, 10.26, 7.92], [0.71, 8.13, 7.92], [0.01, 7.13, 9.67], [2.87, 11.27, 9.68], [3.57, 7.16, 9.72], [0.71, 11.23, 9.72], [0.0, 10.21, 11.51], [2.87, 8.19, 11.51], [3.56, 10.23, 11.48], [0.7, 8.16, 11.48], [0.01, 7.15, 13.26], [2.87, 11.24, 13.26], [3.57, 7.15, 13.26], [0.7, 11.24, 13.26], [0.01, 10.22, 15.03], [2.87, 8.18, 15.03], [3.57, 10.22, 15.03], [0.7, 8.18, 15.03], [0.01, 7.15, 16.8], [2.87, 11.24, 16.8], [3.57, 7.15, 16.8], [0.7, 11.24, 16.8], [0.01, 10.22, 18.57], [2.87, 8.18, 18.57], [3.57, 10.22, 18.57], [0.7, 8.18, 18.57], [0.01, 7.15, 20.34], [2.87, 11.24, 20.34], [3.57, 7.15, 20.34], [0.7, 11.24, 20.34], [0.01, 10.22, 22.11], [2.87, 8.18, 22.11], [3.57, 10.22, 22.11], [0.7, 8.18, 22.11], [0.01, 7.15, 23.88], [2.87, 11.24, 23.88], [3.57, 7.15, 23.88], [0.7, 11.24, 23.88], [0.01, 10.22, 25.65], [2.86, 8.22, 25.63], [3.56, 10.26, 25.69], [0.7, 8.19, 25.59], [5.7, 7.21, 27.39], [2.87, 11.25, 27.52], [3.54, 7.19, 27.41], [0.72, 11.26, 27.4], [5.71, 10.17, 29.13], [2.7, 8.22, 29.11], [3.59, 10.2, 29.24], [0.62, 8.21, 29.08], [2.69, 9.7, 51.91], [1.52, 11.74, 52.57], [0.25, 11.74, 50.41], [4.5, 9.7, 50.22], [3.08, 9.69, 48.13], [1.6, 11.73, 48.22], [0.27, 11.72, 46.07], [4.51, 9.68, 46.07], [3.13, 9.67, 43.95], [1.65, 11.72, 43.95], [0.27, 11.72, 41.83], [4.51, 9.68, 41.83], [3.13, 9.67, 39.71], [1.65, 11.72, 39.71], [0.27, 11.72, 37.6], [4.51, 9.68, 37.59], [3.1, 9.53, 35.5], [1.76, 11.71, 35.54], [0.14, 11.72, 33.67], [4.57, 9.62, 33.47], [3.27, 10.27, 31.44], [1.02, 11.39, 31.23], [2.69, 1.52, 51.91], [1.52, 3.57, 52.57], [0.25, 3.57, 50.41], [4.5, 1.52, 50.22], [3.08, 1.51, 48.13], [1.6, 3.55, 48.22], [0.27, 3.54, 46.07], [4.51, 1.5, 46.07], [3.13, 1.5, 43.95], [1.65, 3.54, 43.95], [0.27, 3.54, 41.83], [4.51, 1.5, 41.83], [3.13, 1.5, 39.71], [1.65, 3.54, 39.71], [0.27, 3.54, 37.6], [4.51, 1.5, 37.59], [3.2, 1.49, 35.43], [1.76, 3.54, 35.57], [0.03, 3.55, 33.8], [4.41, 1.49, 33.15], [0.52, 1.54, 31.11], [1.08, 4.03, 31.48], [2.69, 5.61, 51.91], [1.52, 7.66, 52.57], [0.25, 7.65, 50.41], [4.5, 5.61, 50.22], [3.08, 5.6, 48.13], [1.6, 7.64, 48.22], [0.27, 7.63, 46.07], [4.51, 5.59, 46.07], [3.13, 5.59, 43.95], [1.65, 7.63, 43.95], [0.27, 7.63, 41.83], [4.51, 5.59, 41.83], [3.13, 5.59, 39.71], [1.65, 7.63, 39.71], [0.27, 7.63, 37.6], [4.51, 5.59, 37.59], [3.06, 5.75, 35.51], [1.47, 7.65, 35.38], [0.39, 7.58, 32.93], [4.5, 5.64, 33.46], [3.31, 5.19, 31.24], [2.54, 7.62, 31.59]], "largest_force_eV_per_A": 0.012}, "notes_on_the_results": {"warnings": ["r²SCAN all but closes InN's gap, so its edges are less sure.", "The joined cell has rearranged, moving an atom of Cd in CdS by 2.6 Å, and another search could end elsewhere."]}, "run_times": ["structure search with the learned potential PET-MAD and D3 (170 atoms): 291 s on 16 vCPUs (AMD EPYC).", "r²SCAN+rVV10 potentials and edges of a bulk crystal in our DFT code, 2 runs (2 to 4 atoms): 4 to 13 s each on 16 vCPUs (AMD EPYC, Intel Xeon).", "HSE06 band edges of a bulk crystal in our DFT code, 2 runs (2 to 4 atoms): 6 to 7 s each on 16 vCPUs (AMD EPYC, Intel Xeon).", "r²SCAN+rVV10 relaxation of a slab in our DFT code, 3 runs (66 to 170 atoms): 76 to 776 s each on 16 vCPUs (AMD EPYC, Intel Xeon).", "r²SCAN+rVV10 single point of a slab in our DFT code, 3 runs (66 to 170 atoms): 44 to 229 s each on 16 vCPUs (AMD EPYC)."]}